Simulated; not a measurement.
{"title": "Ordered monolayers of R–PO(OH)₂ (R = 1H,1H,2H,2H-perfluorodecyl) on bare θ-TaN(0001), ending in Ta", "method": "Plane-wave PAW DFT in VASP 6.6.1, at 0 K with no vibrations. rev-vdW-DF2 relaxed the structures, and r²SCAN+rVV10, optB88-vdW and BEEF-vdW are single points on those. The three vdW-DFs use VASP's recommended PAW datasets at 500 eV, and r²SCAN+rVV10 harder ones at 600 eV. The single points have real-space projectors, a dipole correction and on a metal a finer mesh of k-points than the relaxations. Smearing is Gaussian, of 0.15 eV on a metal and otherwise 0.03, and energies are extrapolated to none. At each density, rigid molecules with extended chains were packed from random starts, the learned potential PET-MAD-S with D3 relaxed and varied the best of those, and DFT relaxed the lowest few. The free molecule is the lowest of up to four conformers, with its chain extended. A second search on the potential began from the lowest arrangements of the heads and their protons that it had found with ethyl tails.", "known_errors": "This kind of calculation missed our marks against measured monolayers, each of which was compared at its measured density, or else at the one with the lowest energy per molecule. For 33 layers the change of work function was off by 0.5 to 0.6 eV (69 to 87%, by the functional), mostly too negative, which is about as poor as guessing one value. Only 8 of those were measured from a clean face, and there rev-vdW-DF2 was off by 0.4 eV (56%). The tilts of 22 were off by 23° (109%), mostly too large. The thicknesses of 13 were off by 18%, and the densities of 18 by 19%, both mostly too small. The energies are unchecked. A second, harder search of 55 random layers found a packing over 0.1 eV lower for 3 of them, by up to 0.3 eV (16%). It moved their changes of work function, which depend strongly on the packing, by about 0.14 eV (12%) on average, and by up to 1.6 eV. Finer k-points moved 16 layers' energies by at most 0.02 eV (0.3% on average). The layer is a perfect crystal with at most three molecules in its cell, on a flat face. So small a cell can space the heads unevenly, which overstates a layer's crowding. A real layer has disordered chains, domains and pinholes, and may rebuild the face, as thiolates do on Cu, Ag and Au by binding adatoms. The search started from the stated form of the head, with acidic protons free to move, so another form may be lower. No barrier to forming the layer, or to its falling apart, was calculated. The energies leave out the entropy that a gas loses on binding, and any solvent, so they don't by themselves say which density forms. ", "face": {"name": "bare θ-TaN(0001), ending in Ta", "made": "The slab was cut from the bulk crystal, with 7 atomic layers, and Ta outermost on both sides. The lowest 3 are held at the bulk's places. It keeps the lattice constants of r²SCAN+rVV10, and was relaxed again in each layer's own cell.", "caveat": "θ-TaN has the structure of WC, and isn't the usual hexagonal phase, ε. Barrier films are mostly cubic or amorphous.", "known_error": "The values are for the face as it was prepared, unless a doubt says otherwise."}, "molecule": {"formula": "C₁₀H₆F₁₇O₃P", "smiles": "OP(=O)(O)CCC(F)(F)C(F)(F)C(F)(F)C(F)(F)C(F)(F)C(F)(F)C(F)(F)C(F)(F)F", "R": "1H,1H,2H,2H-perfluorodecyl"}, "equation": "R–PO(OH)₂ → RPO₃H* + ½ H₂", "notation": "* marks what is on the face, and a negative energy is downhill from the clean face and the gas. A tilt is from the face's normal, and the thickness runs from the clean face's highest atom to each molecule's highest, both other than H, and is averaged over the cell's molecules. The change of work function is that of the vacuum level over the face, against that under the slab.", "layers": [{"molecules_per_nm²": 3.84, "area_per_molecule_Å²": 26.0, "molecules_in_the_cell": 2, "k_points": "4×8", "energy_per_area_in_rev-vdW-DF2_eV_per_nm²": -15.5, "work_function_of_the_clean_slab_eV": {"rev-vdW-DF2": 5.29, "r²SCAN+rVV10": 5.24, "optB88-vdW": 5.26, "BEEF-vdW": 5.25}, "tilt_of_each_tail_degrees": [24, 17], "thickness_Å": 15.6, "gauche_bonds_within_the_cell's_tails": 1, "each_molecule's_bonds_to_the_face_Å": ["O–Ta 2.05, O–Ta 2.08, O–Ta 2.08", "O–Ta 2.12, O–Ta 2.15, O–Ta 2.24"], "packings_relaxed_with_the_potential": 240, "DFT's_other_packings_above_it_eV_per_molecule": [0.53, 0.6], "doubts": ["Some of these results are doubtful; see the notes after them."], "notes_on_the_results": {"doubts": ["A head's P has sunk onto the metal, and one of its P–O bonds has stretched to 1.92 Å. So it's no plain phosphonate, and its dipole is unlike that form's.", "Another packing fell 0.47 eV a molecule lower in rev-vdW-DF2, as an acidic H went to a metal atom, or came free, so this layer may not last.", "A proton has passed between the cell's heads, which hold 0 and 2 acidic H, so the equation gives only their average form."]}}, {"molecules_per_nm²": 3.36, "area_per_molecule_Å²": 29.7, "molecules_in_the_cell": 1, "k_points": "7×8", "energy_per_area_in_rev-vdW-DF2_eV_per_nm²": -11.8, "work_function_of_the_clean_slab_eV": {"rev-vdW-DF2": 5.3, "r²SCAN+rVV10": 5.24, "optB88-vdW": 5.26, "BEEF-vdW": 5.25}, "tilt_of_each_tail_degrees": [21], "thickness_Å": 15.6, "gauche_bonds_within_the_cell's_tails": 1, "each_molecule's_bonds_to_the_face_Å": ["O–Ta 2.13, O–Ta 2.20, O–Ta 2.40"], "packings_relaxed_with_the_potential": 236, "doubts": ["Some of these results are doubtful; see the notes after them."], "notes_on_the_results": {"doubts": ["Another packing fell 1.95 eV a molecule lower in rev-vdW-DF2, as an acidic H went to a metal atom, or came free, so this layer may not last."]}}, {"molecules_per_nm²": 2.69, "area_per_molecule_Å²": 37.2, "molecules_in_the_cell": 1, "k_points": "6×9", "energy_per_area_in_rev-vdW-DF2_eV_per_nm²": -9.6, "work_function_of_the_clean_slab_eV": {"rev-vdW-DF2": 5.29, "r²SCAN+rVV10": 5.24, "optB88-vdW": 5.27, "BEEF-vdW": 5.25}, "tilt_of_each_tail_degrees": [51], "thickness_Å": 12.6, "gauche_bonds_within_the_cell's_tails": 0, "packings_relaxed_with_the_potential": 239, "DFT's_other_packings_above_it_eV_per_molecule": [0.03], "doubts": ["Some of these results are doubtful; see the notes after them."], "notes_on_the_results": {"doubts": ["Another packing fell 1.99 eV a molecule lower in rev-vdW-DF2, as an acidic H went to a metal atom, or came free, so this layer may not last."]}}], "between_the_densities": {"molecules_per_nm²_with_the_lowest_energy_per_molecule": {"rev-vdW-DF2": 3.84, "r²SCAN+rVV10": 3.84, "optB88-vdW": 3.84, "BEEF-vdW": 3.84}, "one_density_is_within_0.05_eV_of_the_lowest_in_every_method": true, "note": "An added molecule's energy is a small difference between two layers, which magnifies their errors several times."}, "structure_of_one_layer": {"molecules_per_nm²": 3.36, "cell_Å": [[-5.075, 2.93, 0.0], [-2.537, -4.395, 0.0], [0.0, 0.0, 42.0]], "atoms_Å": ["Ta -2.54 1.47 1.00 held", "N -4.23 -1.47 2.44 held", "Ta -2.54 1.47 3.88 held", "N -4.23 -1.47 5.33", "Ta -2.54 1.46 6.79", "N -4.23 -1.47 8.22", "Ta -2.57 1.48 9.74", "Ta 0.00 0.00 1.00 held", "N -1.69 -2.93 2.44 held", "Ta 0.00 0.00 3.88 held", "N -1.69 -2.93 5.33", "Ta -0.00 -0.00 6.77", "N -1.68 -2.93 8.20", "Ta 0.02 -0.00 9.60", "Ta -2.54 -1.47 1.00 held", "N -1.69 0.00 2.44 held", "Ta -2.54 -1.47 3.88 held", "N -1.70 -0.00 5.33", "Ta -2.54 -1.46 6.79", "N -1.70 -0.00 8.21", "Ta -2.50 -1.49 9.76", "Ta -5.08 0.00 1.00 held", "N -4.23 1.47 2.44 held", "Ta -5.08 0.00 3.88 held", "N -4.23 1.46 5.33", "Ta -5.07 -0.00 6.78", "N -4.22 1.46 8.20", "Ta -5.09 0.00 9.68", "O -2.70 1.32 11.93", "P -3.22 -0.04 12.41", "O -2.54 -1.30 11.88", "O -4.82 -0.11 12.06", "C -3.09 -0.16 14.21", "C -4.11 0.58 15.09", "C -3.74 2.01 15.38", "F -3.87 2.80 14.24", "F -2.41 2.12 15.78", "C -4.59 2.72 16.49", "F -4.52 4.08 16.31", "F -5.90 2.35 16.31", "C -4.16 2.42 17.97", "F -3.06 3.17 18.24", "F -3.82 1.09 18.08", "C -5.30 2.71 19.01", "F -5.85 3.93 18.74", "F -6.25 1.74 18.85", "C -4.83 2.71 20.51", "F -4.34 1.46 20.79", "F -3.84 3.62 20.67", "C -5.97 3.06 21.53", "F -7.13 2.42 21.19", "F -6.19 4.41 21.47", "C -5.62 2.66 23.01", "F -5.80 1.31 23.14", "F -4.31 2.95 23.26", "C -6.49 3.37 24.09", "F -6.19 4.68 24.16", "F -7.81 3.23 23.80", "F -6.25 2.80 25.29", "H -5.19 -1.04 12.14", "H -2.06 0.13 14.46", "H -3.17 -1.24 14.42", "H -4.19 0.06 16.05", "H -5.11 0.58 14.63"]}, "run_times": ["rev-vdW-DF2 relaxation of a molecule in VASP, with the learned potential PET-MAD-S choosing the steps, 3 runs (37 atoms): 749 to 2,086 s each on 32 vCPUs (AMD EPYC).", "single points of a molecule in VASP, in rev-vdW-DF2, optB88-vdW, BEEF-vdW (37 atoms): 1,159 s on 32 vCPUs (AMD EPYC).", "single points of a molecule in VASP, in r²SCAN+rVV10 (37 atoms): 684 s on 32 vCPUs (AMD EPYC).", "rev-vdW-DF2 relaxation of a molecule in VASP, with the learned potential PET-MAD-S choosing the steps (2 atoms): 160 s on 8 vCPUs (AMD EPYC).", "single points of a molecule in VASP, in rev-vdW-DF2, optB88-vdW, BEEF-vdW (2 atoms): 206 s on 8 vCPUs (AMD EPYC).", "single points of a molecule in VASP, in r²SCAN+rVV10 (2 atoms): 183 s on 8 vCPUs (AMD EPYC).", "search over packings with the learned potential PET-MAD-S and D3, 6 runs (73 to 121 atoms): 330 to 968 s each on 32 vCPUs (AMD EPYC).", "rev-vdW-DF2 relaxation in VASP, with the learned potential PET-MAD-S choosing the steps, 11 runs (64 to 121 atoms): 2,719 to 13,434 s each on 32 vCPUs (AMD EPYC, Intel Xeon).", "rev-vdW-DF2 relaxation in VASP, with the learned potential PET-MAD-S choosing the steps, 7 runs (28 to 49 atoms): 1,367 to 2,433 s each on 16 vCPUs (AMD EPYC, Intel Xeon).", "single points in VASP, in rev-vdW-DF2, optB88-vdW, BEEF-vdW, 3 runs (64 to 121 atoms): 2,823 to 5,291 s each on 32 vCPUs (AMD EPYC, Intel Xeon).", "single points in VASP, in r²SCAN+rVV10, 6 runs (28 to 121 atoms): 2,619 to 10,631 s each on 32 vCPUs (AMD EPYC, Intel Xeon).", "single points in VASP, in rev-vdW-DF2, with spin, 3 runs (64 to 121 atoms): 1,039 to 2,214 s each on 32 vCPUs (AMD EPYC, Intel Xeon).", "single points in VASP, in rev-vdW-DF2, optB88-vdW, BEEF-vdW, 3 runs (28 to 49 atoms): 1,990 to 3,958 s each on 16 vCPUs (AMD EPYC).", "search over packings with the learned potential PET-MAD-S and D3, 12 runs (40 to 71 atoms): 180 to 1,314 s each on 16 vCPUs (AMD EPYC, Intel Xeon)."]}